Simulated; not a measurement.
{"formula": "Bi(TeO3)F", "space_group": "Pca2_1", "property": "Bader charges", "method": {"name": "r²SCAN, with Bader's analysis of the density", "program": "our DFT code", "known_error": "In our tests on over 100 crystals, our DFT code's and VASP's mean charges of an element differed by 0.01 e in the median, and by about 0.3 e at most, in perchlorates, where our DFT code's match a calculation with all the electrons."}, "notes": ["A Bader charge is not an oxidation state: in a salt it's usually smaller, and in an alloy it also counts how the atoms share the space.", "Our own script averages the atoms' charges, and gives any maximum of the density on a bond between two like atoms of a non-metal or metalloid to those atoms.", "The values leave out spin–orbit coupling.", "The remaining notes are on the crystal's structure and ground state.", "With spin–orbit coupling a gap in r²SCAN is usually too narrow, so it needn't be nearer the real one than the gap without."], "structure": {"cell": {"a": 6.718, "b": 7.147, "c": 7.597}, "sites": [["Bi", "4a", 0.1512, 0.1601, 0], ["Te", "4a", 0.1893, 0.6453, 0.1773], ["O", "4a", 0.0582, 0.2309, 0.7041], ["O", "4a", 0.0871, 0.4667, 0.0174], ["O", "4a", 0.2042, 0.8239, 0.5195], ["F", "4a", 0.0748, 0.1579, 0.3124]], "relaxed_in": "r²SCAN", "starting_structure": "a guess, made by putting other elements into another crystal's structure, and relaxing or resizing it with learned potentials"}, "values": {"mean_charges_e": {"Bi": 2.13, "Te": 2.37, "O": -1.24, "F": -0.79}, "mean_basin_volumes_Å3": {"Bi": 17.2, "Te": 17.6, "O": 14.1, "F": 14.1}}, "ground_state": {"method": "r²SCAN", "program": "our DFT code", "energy_above_hull_meV_per_atom": 0, "magnetic_order": "none"}, "notes_on_the_results": {"notes": ["The remaining notes are on the crystal's structure and ground state.", "Without spin–orbit coupling, a wide gap in r²SCAN of an oxide of Bi is typically within about 10% of the measured edge of absorption."]}, "run_times": {"this_property": ["Our DFT code, r²SCAN single point with Bader charges (24 atoms, 120 k-points): 13 s on 16 vCPUs (AMD EPYC)."]}}